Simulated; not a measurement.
{"formula": "MgZn2Rh3O8", "space_group": "R-3m", "property": "a calculation that gave no result", "of": {"calculation": "magnetocrystalline anisotropy", "settings": {"functional": "r2SCAN", "self-consistent": false}}, "method": {"name": "magnetocrystalline anisotropy, for the crystal as relaxed in r²SCAN", "program": "dft"}, "notes": ["The remaining notes are on the crystal's structure and ground state.", "Without a U, r²SCAN can turn an insulating oxide or halide with moments into a metal.", "r²SCAN can give a metal moments that are too large, or that the real one lacks, and can choose the wrong order."], "caution": "The crystal's structure or ground state is in some doubt; see the notes after the results.", "structure": {"cell": {"a": 6.06, "c": 14.317}, "sites": [["Mg", "3a", 0, 0, 0], ["Zn", "6c", 0, 0, 0.3827], ["Rh", "9d", 0.5, 0, 0.5], ["O", "6c", 0, 0, 0.2412], ["O", "18h", 0.1544, 0.8456, 0.0889]], "relaxed_in": "r²SCAN", "starting_structure": "a guess, made by putting other elements into another crystal's structure, and relaxing or resizing it with learned potentials"}, "ground_state": {"method": "r²SCAN", "program": "dft", "energy_above_hull_meV_per_atom": 0, "magnetic_order": "antiferromagnetic", "kind_of_order_is_decided_in_this_method": false}, "notes_on_the_results": {"notes": ["The anisotropy is not settled, since the spins' response to spin–orbit coupling could not be solved.", "The remaining notes are on the crystal's structure and ground state.", "The magnetic order is undecided, since the lowest states are too close to rank with confidence.", "The ground state's Fermi level lies about 0.2 eV below a gap of about 1.3 eV, with 2 holes between them for every 28 atoms."]}, "run_times": {"this_calculation": ["r²SCAN single point with force-theorem magnetic anisotropy, stopped by an error (28 atoms, 196 k-points, spin-polarised): 72 s on 16 vCPUs (AMD EPYC)."]}}